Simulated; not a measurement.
{"reaction": "Ru(dmbd)(CO)2 + SiH4 → RuH(SiH3)(dmbd)(CO)2", "what": "Oxidative addition in the gas: the metal inserts into the Si–H bond of SiH4.", "abbreviations": {"dmbd": "2,3-dimethylbutadiene, C6H10"}, "about": "One reaction of two uncharged molecules in the gas. The first is a precursor for atomic layer or chemical vapour deposition, a fragment of one or the product of its earlier exchanges, and the other a co-reactant, etchant, by-product or radical that it may meet. Such reactions run where doses overlap, and are only analogues of those on a surface. The reaction was listed by rule, so the same pair may react faster in another way, and its molecules may never have been made. Each is taken as a monomer, though some, such as BH3 and many of Al's, dimerise. Formulas show which atoms are joined, and no multiple bonds.", "method": {"program": "PySCF 2.15.1, in Gaussian basis sets with density fitting. Elements beyond Kr have scalar-relativistic core potentials, and lighter ones no relativity.", "search": "The learned potential OrbMol-v2 searched each molecule's shapes, conformers and spins. It sought the path from random guesses with the bonds half made, and by drawing the free molecules together, and followed each saddle down on both sides. Isomers of one complex are taken to interconvert freely.", "structures": "The lowest few forms of each molecule and the lowest path's saddles were relaxed in ωB97X-D3(BJ), in def2-TZVP with def2-SVP on C and H. So were that path's intermediates, and the reactants' complex and the deepest one where the potential binds them by over 34 kJ/mol, in one whole spin. That functional also gave the harmonic vibrations (by finite differences), the dipoles, the Mayer bond orders and the Hirshfeld charges, whose free atoms are spherical, spin-restricted Hartree–Fock ones.", "energies": "Single points on those structures in def2-TZVPD, with no counterpoise correction. ωB97M-V is the main method, and each molecule has the spin that is lowest in it. Open shells are unrestricted, and so is a singlet saddle, pair's complex or molecule with a partly filled d shell, where ωB97X-D3(BJ) finds that lower. Those states were tested for stability only in that functional, from which the others start. The d⁰ molecules of Cr, Ru and Os were tested too, unless a doubt says otherwise, but are taken as open shells only where all four functionals prefer that by 8 kJ/mol or more, since exact exchange favours it. Other singlet molecules are restricted and untested. r²SCAN has no exact exchange, and usually puts barriers too low. Spin–orbit coupling is left out, but for the levels of free O, OH and halogen atoms, which are from separate first-order PBE0 runs in our DFT code.", "thermal_terms": "Ideal gases at 1 bar, of rigid rotors with unscaled harmonic vibrations, each in one conformer. The entropy of modes under about 100 cm⁻¹ is damped by Grimme's formula. All the methods share these terms.", "rates": "Transition-state theory from the free reactants over each saddle, with Eckart's tunnelling. That is in series with their meeting, as hard spheres 5 Å across, and with the products' parting, by detailed balance with such a meeting (or for a single product, with its falling apart at kT/h). They're forward rates, in the limit of high pressure, with any complex in a steady state. An error of 10 kJ/mol changes one eightfold at 300 °C. The shared entropies' error can be tenfold too, and isn't in the spread."}, "known_errors": ["Against measurements on small molecules, ωB97M-V missed three of our five marks. Its reaction enthalpies are off by 7 kJ/mol on average (8%) in 27 cases with no transition metal, which passed, and by 20 (24%) in 14 with one, which missed. Its 16 rates of abstraction are off threefold on average, which passed. Its 12 other rates are off twentyfold, and their changes between like cases by 106%, which missed. The worst are its only two of transition metals: Ti(NMe2)4 with NH3 is ten million times too slow, for no known reason, and Fe(CO)4 with H2, which changes spin, 20,000 times too fast. Its 20 activation energies are off by 7 kJ/mol (42%), which missed. In that order CCSD(T), which lacks that Ti case, is off by 6%, 16%, elevenfold, eightfold and 21%. Four more cases have no calculated rate. Nearly all the rates are of silanes and germanes, and none is of Mo, W, Ru, Rh or Ir, nor of an exchange between centres, a silylation, an addition to an oxo or a transfer of O.", "In 47 random cases with a rate, most of them small, a separate search from other random starts gave one over ten times higher in 1 (2%), by 300,000 times, and over ten times lower in 2.", "DFT refines only the potential's lowest saddle for a stage, unless that fails. "], "molecules": {"Ru(dmbd)(CO)2": {"spin": "singlet", "charges_e": ["Ru +0.30"], "dipole_D": 3.22, "symmetry_number": 1}, "SiH4": {"spin": "singlet", "reacting_bonds": ["Si–H 1.48 Å, order 0.96"], "charges_e": ["Si +0.29"], "dipole_D": 0.0, "symmetry_number": 12}, "RuH(SiH3)(dmbd)(CO)2": {"spin": "singlet", "reacting_bonds": ["Ru–Si 2.41 Å, order 0.72", "Ru–H 1.64 Å, order 0.56"], "charges_e": ["Ru +0.26"], "dipole_D": 2.98, "symmetry_number": 1}}, "the_parted_bond_in_the_product": "Si–H 1.87 Å, order 0.34", "reaction_enthalpy_at_298_K_kJ_mol": {"ωB97M-V": -112.9, "PW6B95-D3(BJ)": -101.8, "PBE0-D3(BJ)": -112.9, "r²SCAN-D4": -106.3, "range": "11.1 kJ/mol, 10% of their mean size", "signs": "agree"}, "of_which_zero_point_kJ_mol": 10.5, "reaction_entropy_at_298_K_J_mol_K": -162.1, "ωB97M-V_reaction_free_energy_at_1_bar_kJ_mol": {"100 °C": -52.4, "200 °C": -36.5, "300 °C": -20.8, "400 °C": -5.4}, "paths": [{"whole_spin": "singlet", "tries": 72, "path": "The lowest found. A lower one may exist.", "stages": [{"no_barrier": "On the potential the free reactants can fall together into the product with no barrier. ωB97X-D3(BJ) single points at 18 places on that approach, from +5 to -133 kJ/mol over those molecules in their lowest spins, show none over 4 kJ/mol, though one between two of them wouldn't show, and that functional and basis tend to bind more than ωB97M-V does."}]}], "rates": {"no_saddle": "The methods enter only by the reaction's free energy, so their agreement says nothing of the rate's error.", "°C": [100, 200, 300, 400], "log10_rate_constant_cm3_per_molecule_and_s": {"hard spheres": [-9.4, -9.3, -9.3, -9.3]}, "ωB97M-V_log10_chance_per_collision": [0.0, 0.0, 0.0, 0.0], "ωB97M-V_limited_at_300_°C_by": "the reactants' meeting, so this is only a ceiling, and the need to line up can make the real rate far lower"}, "doubts": ["A single product has to lose its energy in collisions, so at a reactor's low pressure the rate can be far lower, or the product may fall apart in another way."], "notes_on_the_results": {"doubts": ["In the product the parted bond is only 0.39 Å longer than it was, so some of it remains, as a bridge or as in a σ complex."]}, "run_times": ["search over shapes, conformers and spins, with the learned potential OrbMol-v2, 2 runs (5 to 21 atoms): 13 to 119 s each on 4 vCPUs (AMD EPYC, Intel Xeon).", "ωB97X-D3(BJ) relaxations and vibrations, and single points in four functionals, in PySCF (21 atoms): 2,797 s on 8 vCPUs (AMD EPYC).", "ωB97X-D3(BJ) relaxations and vibrations, and single points in four functionals, in PySCF (5 atoms): 24 s on 4 vCPUs (AMD EPYC).", "search over shapes, conformers and spins, with the learned potential OrbMol-v2 (26 atoms): 162 s on 16 vCPUs (AMD EPYC).", "ωB97X-D3(BJ) relaxations and vibrations, and single points in four functionals, in PySCF (26 atoms): 3,860 s on 16 vCPUs (AMD EPYC).", "search for a reaction's path, with the learned potential OrbMol-v2 (26 atoms): 840 s on 16 vCPUs (AMD EPYC).", "ωB97X-D3(BJ) single points along a path, in PySCF (26 atoms): 1,101 s on 16 vCPUs (AMD EPYC)."]}